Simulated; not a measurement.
{"material": "P-31c Ti₆O(10-11) on I-4 ZnGa₂S₄(100)", "family": "metals on semiconductors and insulators", "design": {"substrate": "ZnGa2S4", "film": "Ti6O", "fit": 1}, "method": "One abrupt interface between two stoichiometric slabs in vacuum, at 0 K, with the film strained to the substrate. Indices are on the axes of each space group's standard setting. Each crystal was relaxed beforehand in r²SCAN+rVV10 in VASP. The learned potential PET-MAD ranked its faces and endings, and with D3 chose the arrangement, and but for magnetic metals and some other magnets set the film's thinning and inner displacements and each slab's far face, which DFT holds as they are. r²SCAN+rVV10 in our DFT code (PAW, 480 eV, dipole correction) relaxed up to 6 Å on each side of the interface, and the same atoms of each slab alone, for up to three pairs of endings. The values are those of the pair with the highest work of separation less the cost of its two cuts, which is the potential's less what the bare slabs gain in DFT. Band edges are those of the unstrained bulk crystals in HSE06, plus any spin–orbit shift from r²SCAN in VASP, lined up by the atoms' potentials in each slab's middle, and followed to the interface along any field there.", "check_against_measurements": {"summary": "The barriers were compared with published measurements on 249 pairs, whatever face was measured and with a pair's two barriers related by its measured gap, and were 0.45 eV off for electrons and 0.53 for holes (root mean square), with the largest misses on wide gaps. Their differences between two substrates under one metal beat predicting none, though for electrons only narrowly without the gaps of over 5 eV, but those between two metals on one substrate didn't: they were 0.44 eV off against 0.38, though 70% of those measured at 0.2 eV or more had the right sign. The works were compared with those of 62 pairs, mostly from liquid drops on ceramics or glass and then raised by 28% (the median by which the solid metals' calculated surface energies exceed their liquids' measured surface tensions), and were 0.76 J/m² too high on average, most of all on nitrides, SiC and diamond, and their differences were worse than predicting none (1.04 against 0.54 J/m²). The dipole is unchecked. Where two metals' barriers were calculated to differ by 0.65 eV or more, the measured difference was typically a third of that, so a ranking of metals is the calculation's, and may not hold in real contacts. The 25 electron barriers that were calculated at 0.6 eV or less, with 1.5 eV or more for holes, were 0.5 eV too low on average. About a fifth of the library was added after this comparison: most of its magnets, ordered alloys and semimetals, every crystal of over 24 atoms, and those with Pr, Nd or a noble gas. Eleven electron barriers with those metals, seven of them Cr's, were then 0.77 eV off, or 0.43 without Cr on BN, which was 2.2 eV too low. Three more were stopped unfinished.", "properties": {"electron barrier": {"bar": "missed, with an error in a change of substrate of 0.63 eV, against a bar of 0.40 and 1.31 for predicting no change", "least_change_taken_as_resolved": "0.65 eV"}, "hole barrier": {"bar": "missed, with an error in a change of substrate of 0.80 eV, against a bar of 0.40 and 1.71 for predicting no change", "least_change_taken_as_resolved": "0.8 eV"}}, "failed": {"a barrier's change between two metals on one substrate": "an error of 0.44 eV, against a bar of 0.40 and 0.38 for predicting no change", "work of separation": "an error in a change of 1.04 J/m², against a bar of 0.45 and 0.54 for predicting no change"}}, "known_limit": "Against measurements of liquid metals on crystals with a gap, this method's works of separation did worse than predicting no change. They are those of ideal, clean faces, and can be many times the measured ones, above all on diamond, SiC and nitrides. Our DFT code often warns that a k-mesh, which is shifted off Γ, lacks the crystal's symmetry. For 107 bulk crystals with that warning, the HSE06 gaps were within 0.1 eV of VASP's. Its effect on the slabs is untested.", "warnings": ["Nothing tests how far the two crystals would react in time, or whether this interface could be grown. Other faces, endings or oxygen contents can give very different values."], "caution": "Some of these results are doubtful; see the notes after them.", "substrate": {"formula": "ZnGa2S4", "space_group": "I-4", "lattice_lengths_A": [5.279, 5.279, 10.337], "face": "(100)", "cells_in_the_ending": 1, "outer_planes_before_relaxing": "S₂, ZnGa₂ at 1.4 Å, S₄ at 2.7 Å (the cut goes through a plane of S₄, and leaves it partly filled, with S₂)", "on_the_relaxed_bare_face": "each element's outermost atom lies at a depth of 0.0 Å for S, 1.2 Å for Ga and 1.7 Å for Zn", "hse06_gap_eV": 3.57, "r2scan_rvv10_gap_without_spin_orbit_coupling_eV": 2.95, "spin_orbit_coupling_included": true, "bare_ionisation_energy_eV": 7.73, "bare_electron_affinity_eV": 4.15}, "film": {"formula": "Ti6O", "space_group": "P-31c", "lattice_lengths_A": [5.097, 5.097, 9.437], "face": "(10-11)", "cells_in_the_ending": 1, "outer_planes_before_relaxing": "Ti, Ti at 0.3 Å, Ti at 0.7 Å, Ti at 1.0 Å", "on_the_relaxed_bare_face": "each element's outermost atom lies at a depth of 0.0 Å for Ti and 1.9 Å for O", "note": "The lattice lengths are the unstrained crystal's, and the bare levels the strained film's.", "bare_work_function_eV": 3.62}, "fit": "2 cells of Ti₆O(10-11) on 2 of ZnGa₂S₄(100), with [1-210] along [010], in 109.1 Å² and 182 atoms; the film is strained by +3.6% and −0.8% in the plane and −1.6% along its normal", "values": {"electron_barrier_eV": 1.04, "hole_barrier_eV": 2.53, "work_of_separation_J_per_m2": 3.25, "shortest_distance_across_A": 2.29, "interface_dipole_eV": -1.57}, "standard_errors": {}, "definitions": {"electron_barrier_eV": "The substrate's conduction edge less the Fermi level.", "hole_barrier_eV": "The Fermi level less the substrate's valence edge.", "work_of_separation_J_per_m2": "The energy to part the interface into two relaxed slabs, with the film still strained.", "shortest_distance_across_A": "The shortest distance between an atom of the substrate and one of the film.", "interface_dipole_eV": "How far joining raises the film's levels against the substrate's, from where a common vacuum level puts them."}, "search": ["the learned potential PET-MAD, with D3's dispersion, relaxed 96 placings of 3 pairs of endings, and has a work of separation of 3.30 J/m² for this one", "ZnGa₂S₄ ends, before relaxing and in one cell of its face, in S₂, ZnGa₂ at 1.4 Å, S₄ at 2.7 Å (the cut goes through a plane of S₄, and leaves it partly filled, with S₂)", "Ti₆O ends, before relaxing and in one cell of its face, in Ti, Ti at 0.3 Å, Ti at 0.7 Å, Ti at 1.0 Å"], "other_endings": ["in the same DFT with Ti₆O ending in Ti, Ti at 0.3 Å, Ti₂ at 0.8 Å, Ti₂O at 1.5 Å, which ranks 0.38 J/m² behind: electron barrier 1.32 eV, hole barrier 2.25 eV, dipole −1.90 eV and work of separation 2.89 J/m², with a bare work function of 3.57 eV for Ti₆O and Ti–S nearest across (its joined cell's furthest atom, of Zn, moved 3.60 Å; less sure, for a rearranged joined cell and the start of a reaction or of mixing)", "in the same DFT with Ti₆O ending in Ti₂, Ti₂O at 0.8 Å, Ti₂O at 1.5 Å, Ti₂ at 2.1 Å, which ranks 0.54 J/m² behind: electron barrier 1.25 eV, hole barrier 2.33 eV, dipole −2.01 eV and work of separation 2.71 J/m², with a bare work function of 3.39 eV for Ti₆O and Ti–S nearest across (its joined cell's furthest atom, of S, moved 3.80 Å; less sure, for a rearranged joined cell and the start of a reaction or of mixing)"], "bonding": "shortest distance across 2.29 Å (Ti–S, the film's atom first); contacts within 1.17 times their covalent radii and 0.7 Å of both atoms' shortest: Ti–S 29.3 per nm² at 2.29–3.00 Å, Ti–Zn 9.2 per nm² at 2.55–3.22 Å, Ti–Ga 9.2 per nm² at 2.59–2.90 Å", "structure": {"cell_A": [[5.279, 0.0, 0.0], [0.0, 20.673, 0.0], [0.0, 0.0, 43.2]], "symbols": "S S Zn Ga Ga S S S S Zn Ga Ga S S S S Zn Ga Ga S S S S Zn Ga Ga S S S S Zn Ga Ga S S S S Zn Ga Ga S S S S Zn Ga Ga S S S S Zn Ga Ga S S S S Zn Ga Ga S S S S Zn Ga Ga S S S S Zn Ga Ga S S S S Zn Ga Ga S S S S Zn Ga Ga S S S S Zn Ga Ga S S Ti Ti Ti O Ti Ti O Ti Ti Ti Ti Ti Ti Ti Ti Ti Ti O Ti Ti O Ti Ti Ti Ti Ti Ti Ti Ti Ti Ti O Ti Ti O Ti Ti Ti Ti Ti Ti Ti Ti Ti Ti O Ti Ti O Ti Ti Ti Ti Ti Ti Ti Ti Ti Ti O Ti Ti O Ti Ti Ti Ti Ti Ti Ti Ti Ti Ti O Ti Ti O Ti Ti Ti Ti Ti Ti Ti", "substrate_atoms": 98, "positions_from_the_learned_potential_A": [[1.37, 1.21, 6.74], [3.92, 3.96, 6.85], [0.3, 0.4, 8.46], [4.95, 4.75, 8.57], [2.6, 2.52, 7.98], [3.95, 6.54, 9.49], [1.38, 8.98, 9.54], [1.37, 3.78, 9.58], [3.9, 1.4, 9.6], [2.62, 5.21, 10.92], [2.67, 20.67, 10.88], [0.02, 7.77, 10.89], [1.31, 1.34, 12.16], [4.01, 3.83, 12.2], [3.91, 8.98, 12.23], [1.33, 6.54, 12.29], [5.28, 0.0, 13.53], [5.28, 5.17, 13.53], [2.64, 2.58, 13.53], [3.94, 6.52, 14.79], [1.38, 8.98, 14.84], [1.26, 3.81, 14.87], [3.98, 1.36, 14.91], [2.64, 5.17, 16.17], [2.64, 0.0, 16.17], [5.28, 7.75, 16.17], [1.3, 1.36, 17.43], [4.02, 3.81, 17.48], [3.9, 8.98, 17.51], [1.34, 6.52, 17.55], [5.28, 0.0, 18.81], [5.28, 5.17, 18.81], [2.64, 2.58, 18.81], [4.03, 6.55, 20.24], [1.39, 9.16, 20.28], [1.28, 3.82, 20.19], [3.93, 1.28, 20.26], [2.64, 5.17, 21.52], [2.61, 20.48, 21.44], [0.0, 7.95, 21.58], [1.36, 0.78, 23.04], [4.06, 3.86, 22.85], [3.99, 9.4, 23.0], [1.36, 6.65, 22.95], [1.69, 17.84, 24.69], [4.88, 6.59, 24.67], [3.05, 2.07, 23.65], [1.52, 3.24, 25.18], [4.18, 0.44, 25.05], [1.37, 11.55, 6.74], [3.92, 14.29, 6.85], [0.3, 10.74, 8.46], [4.95, 15.08, 8.57], [2.6, 12.86, 7.98], [3.95, 16.88, 9.49], [1.38, 19.32, 9.54], [1.37, 14.12, 9.58], [3.9, 11.73, 9.6], [2.62, 15.55, 10.92], [2.67, 10.33, 10.88], [0.02, 18.11, 10.89], [1.31, 11.68, 12.16], [4.01, 14.17, 12.2], [3.91, 19.32, 12.23], [1.33, 16.88, 12.29], [5.28, 10.34, 13.53], [5.28, 15.5, 13.53], [2.64, 12.92, 13.53], [3.94, 16.86, 14.79], [1.38, 19.32, 14.84], [1.26, 14.15, 14.87], [3.98, 11.69, 14.91], [2.64, 15.5, 16.17], [2.64, 10.34, 16.17], [5.28, 18.09, 16.17], [1.3, 11.69, 17.43], [4.02, 14.15, 17.48], [3.9, 19.32, 17.51], [1.34, 16.86, 17.55], [5.28, 10.34, 18.81], [5.28, 15.5, 18.81], [2.64, 12.92, 18.81], [3.89, 16.87, 19.95], [1.4, 19.26, 19.98], [1.24, 14.14, 20.15], [4.02, 11.75, 20.14], [2.64, 15.51, 21.31], [2.48, 10.8, 21.59], [5.28, 18.08, 21.27], [1.5, 11.19, 24.82], [3.77, 14.1, 22.72], [3.89, 19.05, 22.73], [1.13, 16.72, 22.65], [0.47, 9.07, 24.77], [4.43, 16.17, 24.0], [1.41, 12.73, 22.82], [1.44, 14.96, 25.24], [4.16, 11.78, 26.14], [5.23, 7.21, 36.46], [0.74, 4.54, 36.09], [2.55, 12.09, 35.85], [4.27, 5.59, 35.85], [3.33, 9.28, 35.48], [2.51, 6.55, 35.27], [1.63, 10.45, 35.22], [3.55, 3.83, 35.0], [5.14, 11.45, 34.69], [0.83, 8.73, 34.38], [5.05, 6.06, 33.92], [3.5, 13.55, 33.71], [2.41, 10.92, 33.31], [3.41, 8.09, 33.05], [2.41, 5.45, 32.69], [0.75, 12.99, 32.41], [5.07, 10.32, 32.07], [1.65, 3.72, 31.88], [0.76, 7.52, 31.72], [5.17, 4.8, 31.38], [4.29, 8.59, 31.24], [3.46, 12.35, 31.1], [2.53, 9.65, 30.72], [3.53, 6.85, 30.4], [2.41, 4.22, 30.04], [0.81, 11.73, 29.84], [5.09, 9.14, 29.43], [0.85, 6.3, 29.18], [5.01, 3.64, 28.79], [3.26, 11.13, 28.39], [2.43, 8.49, 28.03], [1.47, 12.22, 27.97], [3.35, 5.66, 27.8], [4.92, 13.41, 27.73], [1.63, 6.77, 27.28], [0.66, 10.49, 27.08], [5.09, 7.8, 26.93], [0.84, 5.04, 26.6], [2.18, 13.0, 26.28], [3.22, 9.64, 25.51], [2.28, 7.06, 25.32], [3.55, 4.48, 25.19], [2.59, 17.54, 36.46], [3.38, 14.88, 36.09], [5.19, 1.75, 35.85], [1.63, 15.93, 35.85], [0.69, 19.62, 35.48], [5.15, 16.89, 35.27], [4.27, 0.12, 35.22], [0.91, 14.17, 35.0], [2.5, 1.11, 34.69], [3.47, 19.07, 34.38], [2.41, 16.4, 33.92], [0.86, 3.21, 33.71], [5.05, 0.58, 33.31], [0.77, 18.42, 33.05], [5.05, 15.78, 32.69], [3.39, 2.65, 32.41], [2.43, 20.65, 32.07], [4.29, 14.06, 31.88], [3.4, 17.86, 31.72], [2.53, 15.14, 31.38], [1.65, 18.93, 31.24], [0.82, 2.01, 31.1], [5.17, 19.99, 30.72], [0.93, 17.19, 30.3], [5.14, 14.63, 30.1], [3.5, 1.42, 29.86], [2.54, 19.48, 29.52], [3.54, 16.59, 29.1], [2.31, 14.02, 28.82], [0.77, 0.8, 28.47], [5.09, 18.81, 28.03], [4.22, 1.88, 28.01], [0.68, 15.97, 27.45], [2.41, 2.88, 27.52], [4.23, 17.22, 27.12], [3.49, 0.11, 27.29], [2.38, 18.24, 27.15], [3.33, 15.63, 26.35], [4.97, 2.36, 26.25], [1.14, 20.39, 25.71], [4.29, 18.67, 25.26], [4.92, 13.61, 24.74]], "relaxed_positions_A": [[1.37, 1.21, 6.74], [3.92, 3.96, 6.85], [0.3, 0.4, 8.46], [4.95, 4.75, 8.57], [2.6, 2.52, 7.98], [3.95, 6.54, 9.49], [1.38, 8.98, 9.54], [1.37, 3.78, 9.58], [3.9, 1.4, 9.6], [2.62, 5.21, 10.92], [2.67, 20.67, 10.88], [0.02, 7.77, 10.89], [1.31, 1.34, 12.16], [4.01, 3.83, 12.2], [3.91, 8.98, 12.23], [1.33, 6.54, 12.29], [5.28, 0.0, 13.53], [5.28, 5.17, 13.53], [2.64, 2.58, 13.53], [3.94, 6.52, 14.79], [1.38, 8.98, 14.84], [1.26, 3.81, 14.87], [3.98, 1.36, 14.91], [2.64, 5.17, 16.17], [2.64, 0.0, 16.17], [5.28, 7.75, 16.17], [1.3, 1.36, 17.43], [4.02, 3.81, 17.48], [3.9, 8.98, 17.51], [1.34, 6.52, 17.55], [5.28, 0.0, 18.81], [5.28, 5.17, 18.81], [2.64, 2.58, 18.81], [3.96, 6.52, 20.18], [1.38, 8.97, 20.08], [1.24, 3.8, 20.16], [3.94, 1.3, 20.23], [2.56, 5.15, 21.54], [2.65, 20.58, 21.55], [-0.07, 7.93, 21.51], [1.46, 0.87, 23.18], [3.96, 3.91, 22.84], [4.01, 9.52, 22.81], [1.34, 6.72, 22.89], [1.66, 18.01, 24.62], [4.81, 6.73, 24.55], [3.03, 2.2, 24.08], [1.19, 3.64, 24.97], [4.32, 0.38, 25.02], [1.37, 11.55, 6.74], [3.92, 14.29, 6.85], [0.3, 10.74, 8.46], [4.95, 15.08, 8.57], [2.6, 12.86, 7.98], [3.95, 16.88, 9.49], [1.38, 19.32, 9.54], [1.37, 14.12, 9.58], [3.9, 11.73, 9.6], [2.62, 15.55, 10.92], [2.67, 10.33, 10.88], [0.02, 18.11, 10.89], [1.31, 11.68, 12.16], [4.01, 14.17, 12.2], [3.91, 19.32, 12.23], [1.33, 16.88, 12.29], [5.28, 10.34, 13.53], [5.28, 15.5, 13.53], [2.64, 12.92, 13.53], [3.94, 16.86, 14.79], [1.38, 19.32, 14.84], [1.26, 14.15, 14.87], [3.98, 11.69, 14.91], [2.64, 15.5, 16.17], [2.64, 10.34, 16.17], [5.28, 18.09, 16.17], [1.3, 11.69, 17.43], [4.02, 14.15, 17.48], [3.9, 19.32, 17.51], [1.34, 16.86, 17.55], [5.28, 10.34, 18.81], [5.28, 15.5, 18.81], [2.64, 12.92, 18.81], [3.9, 16.74, 20.06], [1.41, 19.32, 20.05], [1.28, 14.12, 20.18], [3.98, 11.7, 20.17], [2.75, 15.36, 21.53], [2.31, 10.6, 21.47], [5.29, 18.1, 21.28], [1.47, 11.31, 24.54], [3.3, 14.42, 23.64], [3.85, 19.0, 22.72], [1.21, 16.72, 22.62], [0.49, 9.15, 24.74], [4.7, 16.35, 24.03], [0.5, 12.25, 22.12], [0.76, 14.94, 25.7], [4.12, 11.73, 26.16], [5.11, 7.28, 36.4], [0.63, 4.62, 36.03], [2.44, 12.16, 35.8], [4.16, 5.67, 35.79], [3.21, 9.36, 35.42], [2.39, 6.63, 35.22], [1.52, 10.53, 35.16], [3.43, 3.91, 34.94], [5.03, 11.52, 34.63], [0.71, 8.8, 34.33], [4.93, 6.14, 33.86], [3.38, 13.62, 33.66], [2.29, 11.0, 33.25], [3.3, 8.16, 32.99], [2.3, 5.52, 32.63], [0.64, 13.06, 32.35], [4.95, 10.39, 32.01], [1.53, 3.8, 31.82], [0.64, 7.6, 31.66], [5.06, 4.88, 31.32], [4.17, 8.67, 31.18], [3.34, 12.43, 31.04], [2.42, 9.73, 30.67], [3.42, 6.9, 30.37], [2.28, 4.29, 29.93], [0.74, 11.81, 29.73], [4.97, 9.23, 29.35], [0.72, 6.4, 29.15], [4.9, 3.72, 28.71], [3.24, 11.25, 28.37], [2.35, 8.62, 27.97], [1.46, 12.37, 27.85], [3.25, 5.76, 27.76], [4.94, 13.56, 27.49], [1.56, 6.9, 27.28], [0.69, 10.62, 27.03], [5.04, 7.9, 26.85], [0.78, 5.15, 26.65], [2.22, 13.06, 26.08], [3.18, 9.73, 25.45], [2.25, 7.14, 25.3], [3.43, 4.61, 25.15], [2.47, 17.62, 36.4], [3.27, 14.96, 36.03], [5.08, 1.83, 35.8], [1.52, 16.0, 35.79], [0.57, 19.69, 35.42], [5.03, 16.96, 35.22], [4.15, 0.19, 35.16], [0.79, 14.25, 34.94], [2.39, 1.19, 34.63], [3.35, 19.14, 34.33], [2.29, 16.48, 33.86], [0.74, 3.29, 33.66], [4.93, 0.66, 33.25], [0.66, 18.5, 32.99], [4.94, 15.86, 32.63], [3.28, 2.73, 32.35], [2.31, 20.73, 32.01], [4.17, 14.14, 31.82], [3.28, 17.94, 31.66], [2.42, 15.21, 31.32], [1.53, 19.01, 31.18], [0.71, 2.09, 31.04], [5.06, 20.06, 30.67], [0.81, 17.26, 30.32], [5.02, 14.66, 30.02], [3.41, 1.48, 29.8], [2.35, 19.55, 29.41], [3.47, 16.66, 29.07], [2.29, 14.11, 28.74], [0.68, 0.91, 28.46], [5.03, 18.93, 28.03], [4.14, 1.96, 27.93], [0.61, 16.22, 27.71], [2.35, 2.89, 27.25], [4.16, 17.27, 27.1], [3.5, 0.14, 27.24], [2.35, 18.24, 27.07], [3.27, 15.67, 26.15], [4.93, 2.39, 26.15], [1.18, 20.48, 25.81], [4.29, 18.67, 25.31], [5.08, 13.1, 24.57]], "largest_force_eV_per_A": 0.041}, "notes_on_the_results": {"warnings": ["ZnGa₂S₄'s bare levels, and so the dipole, are those of its partly filled plane, and may be far from a real surface's. So may the line-up, where the crystals hardly bond.", "The joined cell has rearranged, moving an atom of Zn in ZnGa₂S₄ by 3.2 Å and an atom of Ti in Ti₆O by 2.0 Å, and another search could end elsewhere.", "The crystals have begun to react or mix, and the values include that. These atoms have lost at least half of their shortest bonds to their own crystal, and are bonded to the other: 1 Zn of ZnGa₂S₄ (from S to Ti), 1 Ga of ZnGa₂S₄ (from S to Ti), 3 S of ZnGa₂S₄ (from Ga to Ti) and 1 S of ZnGa₂S₄ (from Zn to Ti)."]}, "run_times": ["structure search with the learned potential PET-MAD and D3 (182 atoms): 1,025 s on 16 vCPUs (AMD EPYC).", "r²SCAN+rVV10 potentials and edges of a bulk crystal in our DFT code (7 atoms): 5 s on 16 vCPUs (AMD EPYC).", "HSE06 band edges of a bulk crystal in our DFT code (7 atoms): 12 s on 16 vCPUs (AMD EPYC).", "r²SCAN+rVV10 relaxation of a slab in our DFT code, 7 runs (84 to 182 atoms): 132 to 2,965 s each on 16 vCPUs (AMD EPYC).", "r²SCAN+rVV10 single point of a slab in our DFT code, 3 runs (182 atoms): 245 to 381 s each on 60 vCPUs (AMD EPYC, Intel Xeon).", "r²SCAN+rVV10 single point of a slab in our DFT code, 4 runs (84 to 98 atoms): 97 to 184 s each on 16 vCPUs (AMD EPYC)."]}